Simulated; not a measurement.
{"series": "Guests in Ni₂Si, between the sites", "what_changes": "the guest", "about": "These values are gathered from the members' own records, and the series may have further members that aren't given here. A pair of members is compared in the methods that have both. The methods disagree on it if two put it in opposite orders, each by more than any stated margin, and it's otherwise too close to tell if one is within that margin. Signs are counted likewise. A percentage is null where the mean size is within the margin. Agreement between methods doesn't show that they're right.", "quantities": [{"quantity": "the solution energy from the guest's element, in eV", "methods_and_checks": ["Calculated in the DFT code at 0 K, at r²SCAN's structures, which began from a learned potential's search. The other methods are single points. These solution energies haven't been checked against measurements."], "members": [{"member": "Li", "r²SCAN": 2.77, "PBEsol": 2.79, "RPBE": 2.5, "optB86b-vdW": 2.56}, {"member": "Be", "r²SCAN": 2.19, "PBEsol": 2.16, "RPBE": 1.96, "optB86b-vdW": 2.05}, {"member": "Na", "note": "In its lowest form the guest has taken a host atom's site, and pushed that atom out. Its own record lists a doubt.", "r²SCAN": 5.33, "PBEsol": 5.64, "RPBE": 4.93, "optB86b-vdW": 5.04}, {"member": "Mg", "note": "In its lowest form the guest has taken a host atom's site, and pushed that atom out. Its own record lists a doubt.", "r²SCAN": 3.87, "PBEsol": 4.09, "RPBE": 3.42, "optB86b-vdW": 3.62}, {"member": "Al", "note": "In its lowest form the guest has taken a host atom's site, and pushed that atom out.", "r²SCAN": 3.03, "PBEsol": 3.06, "RPBE": 2.72, "optB86b-vdW": 2.89}, {"member": "Ti", "note": "In its lowest form the guest has taken a host atom's site, and pushed that atom out.", "r²SCAN": 2.88, "PBEsol": 3.07, "RPBE": 2.49, "optB86b-vdW": 2.67}, {"member": "V", "note": "In its lowest form the guest has taken a host atom's site, and pushed that atom out.", "r²SCAN": 3.35, "PBEsol": 3.57, "RPBE": 3.07, "optB86b-vdW": 3.29}, {"member": "Cr", "note": "In its lowest form the guest has taken a host atom's site, and pushed that atom out.", "r²SCAN": 3.75, "PBEsol": 3.98, "RPBE": 3.41, "optB86b-vdW": 3.7}, {"member": "Mn", "note": "In its lowest form the guest has taken a host atom's site, and pushed that atom out.", "r²SCAN": 3.37, "PBEsol": 3.71, "RPBE": 3.12, "optB86b-vdW": 3.41}, {"member": "Fe", "note": "In its lowest form the guest has taken a host atom's site, and pushed that atom out.", "r²SCAN": 3.75, "PBEsol": 3.38, "RPBE": 3.15, "optB86b-vdW": 3.2}, {"member": "Co", "note": "In its lowest form the guest has taken a host atom's site, and pushed that atom out.", "r²SCAN": 3.53, "PBEsol": 3.4, "RPBE": 2.99, "optB86b-vdW": 3.12}, {"member": "Cu", "r²SCAN": 3.74, "PBEsol": 3.72, "RPBE": 3.41, "optB86b-vdW": 3.53}, {"member": "Zn", "note": "In its lowest form the guest has taken a host atom's site, and pushed that atom out.", "r²SCAN": 3.81, "PBEsol": 3.81, "RPBE": 3.48, "optB86b-vdW": 3.63}, {"member": "Ga", "note": "In its lowest form the guest has taken a host atom's site, and pushed that atom out.", "r²SCAN": 3.67, "PBEsol": 3.61, "RPBE": 3.36, "optB86b-vdW": 3.5}, {"member": "Ge", "note": "In its lowest form the guest has taken a host atom's site, and pushed that atom out.", "r²SCAN": 4.29, "PBEsol": 4.07, "RPBE": 3.88, "optB86b-vdW": 4.02}, {"member": "Nb", "note": "In its lowest form the guest has taken a host atom's site, and pushed that atom out. Its own record lists a doubt.", "r²SCAN": 3.71, "PBEsol": 3.88, "RPBE": 3.18, "optB86b-vdW": 3.46}, {"member": "Mo", "note": "In its lowest form the guest has taken a host atom's site, and pushed that atom out.", "r²SCAN": 3.89, "PBEsol": 4.04, "RPBE": 3.37, "optB86b-vdW": 3.62}, {"member": "Ru", "note": "In its lowest form the guest has taken a host atom's site, and pushed that atom out.", "r²SCAN": 3.13, "PBEsol": 3.25, "RPBE": 2.76, "optB86b-vdW": 2.97}, {"member": "Rh", "note": "In its lowest form the guest has taken a host atom's site, and pushed that atom out.", "r²SCAN": 2.65, "PBEsol": 2.84, "RPBE": 2.29, "optB86b-vdW": 2.51}, {"member": "Pd", "note": "In its lowest form the guest has taken a host atom's site, and pushed that atom out.", "r²SCAN": 3.11, "PBEsol": 3.18, "RPBE": 2.68, "optB86b-vdW": 2.88}, {"member": "Ag", "note": "In its lowest form the guest has taken a host atom's site, and pushed that atom out. Its own record lists a doubt.", "r²SCAN": 4.8, "PBEsol": 4.77, "RPBE": 4.27, "optB86b-vdW": 4.44}, {"member": "Cd", "note": "In its lowest form the guest has taken a host atom's site, and pushed that atom out. Its own record lists a doubt.", "r²SCAN": 5.29, "PBEsol": 5.34, "RPBE": 4.81, "optB86b-vdW": 4.96}, {"member": "In", "note": "In its lowest form the guest has taken a host atom's site, and pushed that atom out.", "r²SCAN": 5.06, "PBEsol": 5.03, "RPBE": 4.73, "optB86b-vdW": 4.84}, {"member": "Sn", "note": "In its lowest form the guest has taken a host atom's site, and pushed that atom out.", "r²SCAN": 5.16, "PBEsol": 5.07, "RPBE": 4.72, "optB86b-vdW": 4.91}, {"member": "Sb", "note": "In its lowest form the guest has taken a host atom's site, and pushed that atom out.", "r²SCAN": 5.65, "PBEsol": 5.43, "RPBE": 5.15, "optB86b-vdW": 5.35}, {"member": "Ta", "note": "In its lowest form the guest has taken a host atom's site, and pushed that atom out. Its own record lists a doubt.", "r²SCAN": 3.8, "PBEsol": 3.98, "RPBE": 3.31, "optB86b-vdW": 3.57}, {"member": "W", "note": "In its lowest form the guest has taken a host atom's site, and pushed that atom out.", "r²SCAN": 4.4, "PBEsol": 4.53, "RPBE": 3.87, "optB86b-vdW": 4.11}, {"member": "Re", "note": "In its lowest form the guest has taken a host atom's site, and pushed that atom out.", "r²SCAN": 4.01, "PBEsol": 4.1, "RPBE": 3.61, "optB86b-vdW": 3.8}, {"member": "Os", "note": "In its lowest form the guest has taken a host atom's site, and pushed that atom out.", "r²SCAN": 3.75, "PBEsol": 3.87, "RPBE": 3.38, "optB86b-vdW": 3.58}, {"member": "Ir", "note": "In its lowest form the guest has taken a host atom's site, and pushed that atom out. Its own record lists a doubt.", "r²SCAN": 3.01, "PBEsol": 3.16, "RPBE": 2.64, "optB86b-vdW": 2.89}, {"member": "Pt", "note": "In its lowest form the guest has taken a host atom's site, and pushed that atom out.", "r²SCAN": 3.04, "PBEsol": 3.2, "RPBE": 2.64, "optB86b-vdW": 2.88}], "agreement": {"margin": 0.05, "all methods": {"on_each_member's_sign": {"agree": 31, "disagree": 0}, "on_each_pair's_order": {"agree": 398, "disagree": 21, "too_close_to_tell": 46}}, "PBEsol against r²SCAN": {"on_each_member's_sign": {"agree": 31, "disagree": 0}, "on_each_pair's_order": {"agree": 420, "disagree": 10, "too_close_to_tell": 35}, "mean_difference": 0.0626, "mean_absolute_difference_as_percent_of_the_mean_size": 3.7, "mean_absolute_difference_in_changes_between_members_as_percent_of_their_mean_size": 18.6}, "RPBE against r²SCAN": {"on_each_member's_sign": {"agree": 31, "disagree": 0}, "on_each_pair's_order": {"agree": 418, "disagree": 6, "too_close_to_tell": 41}, "mean_difference": -0.403, "mean_absolute_difference_as_percent_of_the_mean_size": 10.6, "mean_absolute_difference_in_changes_between_members_as_percent_of_their_mean_size": 11.5}, "optB86b-vdW against r²SCAN": {"on_each_member's_sign": {"agree": 31, "disagree": 0}, "on_each_pair's_order": {"agree": 420, "disagree": 8, "too_close_to_tell": 37}, "mean_difference": -0.219, "mean_absolute_difference_as_percent_of_the_mean_size": 5.8, "mean_absolute_difference_in_changes_between_members_as_percent_of_their_mean_size": 12.4}}}, {"quantity": "the migration barrier as an interstitial, along the easiest direction, in eV", "methods_and_checks": ["Calculated in the DFT code at 0 K, at r²SCAN's structures, which began from a learned potential's search. The other methods are single points. Interstitials' barriers in compounds haven't been checked against measurements."], "members": [{"member": "Li", "r²SCAN": 0.68, "PBEsol": 0.66, "RPBE": 0.57, "optB86b-vdW": 0.61}, {"member": "Be", "r²SCAN": 0.61, "PBEsol": 0.67, "RPBE": 0.52, "optB86b-vdW": 0.58}, {"member": "Na", "note": "In its lowest form the guest has taken a host atom's site, and pushed that atom out. Its own record lists a doubt.", "r²SCAN": 1.4, "PBEsol": 1.28, "RPBE": 1.28, "optB86b-vdW": 1.26}, {"member": "Mg", "note": "In its lowest form the guest has taken a host atom's site, and pushed that atom out. Its own record lists a doubt.", "r²SCAN": 1.36, "PBEsol": 1.25, "RPBE": 1.23, "optB86b-vdW": 1.21}, {"member": "Al", "note": "In its lowest form the guest has taken a host atom's site, and pushed that atom out.", "r²SCAN": 1.23, "PBEsol": 1.31, "RPBE": 1.06, "optB86b-vdW": 1.11}, {"member": "Ti", "note": "In its lowest form the guest has taken a host atom's site, and pushed that atom out. Its own record lists a doubt.", "r²SCAN": 1.45, "PBEsol": 1.32, "RPBE": 1.35, "optB86b-vdW": 1.33}, {"member": "V", "note": "In its lowest form the guest has taken a host atom's site, and pushed that atom out.", "r²SCAN": 1.28, "PBEsol": 1.16, "RPBE": 1.09, "optB86b-vdW": 1.08}, {"member": "Cr", "note": "In its lowest form the guest has taken a host atom's site, and pushed that atom out.", "r²SCAN": 1.38, "PBEsol": 1.14, "RPBE": 1.11, "optB86b-vdW": 1.08}, {"member": "Mn", "note": "In its lowest form the guest has taken a host atom's site, and pushed that atom out.", "r²SCAN": 1.03, "PBEsol": 0.86, "RPBE": 0.8, "optB86b-vdW": 0.78}, {"member": "Fe", "note": "In its lowest form the guest has taken a host atom's site, and pushed that atom out.", "r²SCAN": 0.68, "PBEsol": 0.89, "RPBE": 0.64, "optB86b-vdW": 0.76}, {"member": "Co", "note": "In its lowest form the guest has taken a host atom's site, and pushed that atom out.", "r²SCAN": 0.48, "PBEsol": 0.4, "RPBE": 0.41, "optB86b-vdW": 0.39}, {"member": "Cu", "r²SCAN": 0.43, "PBEsol": 0.48, "RPBE": 0.35, "optB86b-vdW": 0.39}, {"member": "Zn", "note": "In its lowest form the guest has taken a host atom's site, and pushed that atom out.", "r²SCAN": 0.84, "PBEsol": 0.89, "RPBE": 0.75, "optB86b-vdW": 0.76}, {"member": "Ga", "note": "In its lowest form the guest has taken a host atom's site, and pushed that atom out. Its own record lists a doubt.", "r²SCAN": 1.23, "PBEsol": 1.28, "RPBE": 1.08, "optB86b-vdW": 1.12}, {"member": "Ge", "note": "In its lowest form the guest has taken a host atom's site, and pushed that atom out.", "r²SCAN": 1.14, "PBEsol": 1.21, "RPBE": 0.94, "optB86b-vdW": 1.0}, {"member": "Nb", "note": "In its lowest form the guest has taken a host atom's site, and pushed that atom out. Its own record lists a doubt.", "r²SCAN": 1.68, "PBEsol": 1.61, "RPBE": 1.57, "optB86b-vdW": 1.54}, {"member": "Mo", "note": "In its lowest form the guest has taken a host atom's site, and pushed that atom out. Its own record lists a doubt.", "r²SCAN": 2.04, "PBEsol": 1.92, "RPBE": 1.86, "optB86b-vdW": 1.92}, {"member": "Ru", "note": "In its lowest form the guest has taken a host atom's site, and pushed that atom out.", "r²SCAN": 1.93, "PBEsol": 1.93, "RPBE": 1.67, "optB86b-vdW": 1.78}, {"member": "Rh", "note": "In its lowest form the guest has taken a host atom's site, and pushed that atom out.", "r²SCAN": 1.72, "PBEsol": 1.65, "RPBE": 1.48, "optB86b-vdW": 1.56}, {"member": "Pd", "note": "In its lowest form the guest has taken a host atom's site, and pushed that atom out. Its own record lists a doubt.", "r²SCAN": 1.42, "PBEsol": 1.39, "RPBE": 1.24, "optB86b-vdW": 1.32}, {"member": "Ag", "note": "In its lowest form the guest has taken a host atom's site, and pushed that atom out. Its own record lists a doubt.", "r²SCAN": 1.5, "PBEsol": 1.39, "RPBE": 1.3, "optB86b-vdW": 1.29}, {"member": "Cd", "note": "In its lowest form the guest has taken a host atom's site, and pushed that atom out. Its own record lists a doubt.", "r²SCAN": 1.51, "PBEsol": 1.43, "RPBE": 1.33, "optB86b-vdW": 1.35}, {"member": "In", "note": "In its lowest form the guest has taken a host atom's site, and pushed that atom out.", "r²SCAN": 1.83, "PBEsol": 1.87, "RPBE": 1.58, "optB86b-vdW": 1.68}, {"member": "Sn", "note": "In its lowest form the guest has taken a host atom's site, and pushed that atom out. Its own record lists a doubt.", "r²SCAN": 2.12, "PBEsol": 2.09, "RPBE": 1.78, "optB86b-vdW": 1.86}, {"member": "Sb", "note": "In its lowest form the guest has taken a host atom's site, and pushed that atom out. Its own record lists a doubt.", "r²SCAN": 2.09, "PBEsol": 2.06, "RPBE": 1.71, "optB86b-vdW": 1.8}, {"member": "Ta", "note": "In its lowest form the guest has taken a host atom's site, and pushed that atom out. Its own record lists a doubt.", "r²SCAN": 1.85, "PBEsol": 1.71, "RPBE": 1.68, "optB86b-vdW": 1.65}, {"member": "W", "note": "In its lowest form the guest has taken a host atom's site, and pushed that atom out. Its own record lists a doubt.", "r²SCAN": 1.95, "PBEsol": 1.84, "RPBE": 1.77, "optB86b-vdW": 1.83}, {"member": "Re", "note": "In its lowest form the guest has taken a host atom's site, and pushed that atom out. Its own record lists a doubt.", "r²SCAN": 2.07, "PBEsol": 2.08, "RPBE": 1.83, "optB86b-vdW": 1.96}, {"member": "Os", "note": "In its lowest form the guest has taken a host atom's site, and pushed that atom out.", "r²SCAN": 2.04, "PBEsol": 2.05, "RPBE": 1.74, "optB86b-vdW": 1.88}, {"member": "Ir", "note": "In its lowest form the guest has taken a host atom's site, and pushed that atom out. Its own record lists a doubt.", "r²SCAN": 1.88, "PBEsol": 1.9, "RPBE": 1.61, "optB86b-vdW": 1.7}, {"member": "Pt", "note": "In its lowest form the guest has taken a host atom's site, and pushed that atom out. Its own record lists a doubt.", "r²SCAN": 1.42, "PBEsol": 1.41, "RPBE": 1.19, "optB86b-vdW": 1.31}], "agreement": {"margin": 0.05, "all methods": {"on_each_member's_sign": {"agree": 31, "disagree": 0}, "on_each_pair's_order": {"agree": 393, "disagree": 16, "too_close_to_tell": 56}}, "PBEsol against r²SCAN": {"on_each_member's_sign": {"agree": 31, "disagree": 0}, "on_each_pair's_order": {"agree": 407, "disagree": 5, "too_close_to_tell": 53}, "mean_difference": -0.0368, "mean_absolute_difference_as_percent_of_the_mean_size": 5.5, "mean_absolute_difference_in_changes_between_members_as_percent_of_their_mean_size": 17.9}, "RPBE against r²SCAN": {"on_each_member's_sign": {"agree": 31, "disagree": 0}, "on_each_pair's_order": {"agree": 413, "disagree": 2, "too_close_to_tell": 50}, "mean_difference": -0.185, "mean_absolute_difference_as_percent_of_the_mean_size": 13.0, "mean_absolute_difference_in_changes_between_members_as_percent_of_their_mean_size": 16.1}, "optB86b-vdW against r²SCAN": {"on_each_member's_sign": {"agree": 31, "disagree": 0}, "on_each_pair's_order": {"agree": 414, "disagree": 1, "too_close_to_tell": 50}, "mean_difference": -0.141, "mean_absolute_difference_as_percent_of_the_mean_size": 10.3, "mean_absolute_difference_in_changes_between_members_as_percent_of_their_mean_size": 14.4}}}]}